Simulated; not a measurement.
{"series": "Adsorption of W(NtBu)2(NMe2)2 on bare oxides", "what_changes": "the oxide", "about": "These values are gathered from the members' own records, and the series may have further members that aren't given here. A pair of members is compared in the methods that have both. The methods disagree on it if two put it in opposite orders, each by more than any stated margin, and it's otherwise too close to tell if one is within that margin. Signs are counted likewise. A percentage is null where the mean size is within the margin. Agreement between methods doesn't show that they're right.", "quantities": [{"quantity": "adsorption energy, in eV", "methods_and_checks": ["Plane-wave PAW DFT, with one adsorbate in a periodic slab's cell. A learned potential proposed the poses, r²SCAN+rVV10 relaxed the best, and the other functionals took its lowest structure, which they relaxed again on metals and left as it was elsewhere, so another form may be lower in them. Each value is for the lowest structure found in which the adsorbate stays whole, counted from the clean slab and the free adsorbate, and is negative for binding. A member that reacted in every start, or in effect in its lowest structure, is missing. Reactions weren't searched for and no barrier was calculated, so a member with no remark on a lower product may be only metastable too. Members can also differ in their cell, as each one's coverage shows, and unlike surfaces in their slab's thickness and in how fully they're ended."], "members": [{"member": "bare MgO(100)", "note": "0.6 per nm²; W bonded to the surface's O at 2.12 Å; its class is unchecked against measurements", "r²SCAN+rVV10": -1.78, "rev-vdW-DF2": -1.3, "RPBE-D3": -1.88, "HSE06-D3": -2.18, "ωB97M-V": -1.93}, {"member": "bare α-Al₂O₃(0001)", "note": "0.7 per nm²; N bonded to the surface's Al at 1.90 Å; its class is unchecked against measurements", "r²SCAN+rVV10": -3.98, "rev-vdW-DF2": -3.45, "RPBE-D3": -3.41, "HSE06-D3": -4.11, "ωB97M-V": -4.1}, {"member": "bare α-quartz SiO₂(0001), closed by siloxane bridges", "note": "0.7 per nm²; no bond to the surface; its class is unchecked against measurements", "r²SCAN+rVV10": -0.72, "rev-vdW-DF2": -0.64, "RPBE-D3": -0.78, "HSE06-D3": -0.93, "ωB97M-V": -0.83}, {"member": "bare anatase TiO₂(101)", "note": "0.5 per nm²; W bonded to the surface's O at 2.06 Å; its class is unchecked against measurements", "r²SCAN+rVV10": -2.1, "rev-vdW-DF2": -1.56, "RPBE-D3": -1.79, "HSE06-D3": -2.37, "ωB97M-V": -2.29}, {"member": "bare Cu₂O(111)", "note": "0.8 per nm²; W bonded to the surface's O at 2.12 Å; counted from another form of the clean slab, 0.11 eV below its first in r²SCAN+rVV10; its class is unchecked against measurements", "r²SCAN+rVV10": -3.49, "rev-vdW-DF2": -2.84, "RPBE-D3": -3.6, "HSE06-D3": -3.73, "ωB97M-V": -3.75}, {"member": "bare wurtzite ZnO(10-10)", "note": "0.5 per nm²; W bonded to the surface's O at 2.11 Å; its class is unchecked against measurements", "r²SCAN+rVV10": -3.42, "rev-vdW-DF2": -2.79, "RPBE-D3": -3.33, "HSE06-D3": -3.48, "ωB97M-V": -3.56}, {"member": "bare β-Ga₂O₃(010)", "note": "0.5 per nm²; W bonded to the surface's O at 2.13 Å; counted from a metastable form of the clean slab; its class is unchecked against measurements", "r²SCAN+rVV10": -4.49, "rev-vdW-DF2": -3.73, "RPBE-D3": -3.33, "HSE06-D3": -4.31, "ωB97M-V": -4.65}, {"member": "bare bixbyite Y₂O₃(111)", "note": "0.5 per nm²; W bonded to the surface's O at 2.06 Å; its class is unchecked against measurements", "r²SCAN+rVV10": -2.76, "rev-vdW-DF2": -2.22, "RPBE-D3": -2.09, "HSE06-D3": -2.96, "ωB97M-V": -2.9}, {"member": "bare bixbyite In₂O₃(111)", "note": "0.6 per nm²; W bonded to the surface's O at 2.21 Å; its class is unchecked against measurements", "r²SCAN+rVV10": -2.73, "rev-vdW-DF2": -2.07, "RPBE-D3": -1.9, "HSE06-D3": -2.73, "ωB97M-V": -2.87}, {"member": "bare rutile SnO₂(110)", "note": "0.6 per nm²; W bonded to the surface's O at 2.05 Å, with 1 W–N bond much stretched; on a denser k-mesh than usual; this state may have a partly filled band, so its energy may depend more than usual on the coverage; its class is unchecked against measurements; its own record has a doubt", "r²SCAN+rVV10": -3.0, "rev-vdW-DF2": -2.51, "RPBE-D3": -2.33}, {"member": "bare hexagonal La₂O₃(0001)", "note": "0.6 per nm²; W bonded to the surface's O at 2.05 Å; its class is unchecked against measurements", "r²SCAN+rVV10": -2.24, "rev-vdW-DF2": -1.73, "RPBE-D3": -1.57, "HSE06-D3": -2.63, "ωB97M-V": -2.36}, {"member": "bare monoclinic HfO₂(-111)", "note": "0.6 per nm²; W bonded to the surface's O at 2.10 Å; its class is unchecked against measurements", "r²SCAN+rVV10": -3.07, "rev-vdW-DF2": -2.38, "RPBE-D3": -2.31, "HSE06-D3": -3.15, "ωB97M-V": -3.26}], "agreement": {"margin": 0.05, "all methods": {"on_each_member's_sign": {"agree": 12, "disagree": 0}, "on_each_pair's_order": {"agree": 55, "disagree": 7, "too_close_to_tell": 4}}, "rev-vdW-DF2 against r²SCAN+rVV10": {"on_each_member's_sign": {"agree": 12, "disagree": 0}, "on_each_pair's_order": {"agree": 63, "disagree": 1, "too_close_to_tell": 2}, "mean_difference": 0.547, "mean_absolute_difference_as_percent_of_the_mean_size": 19.4, "mean_absolute_difference_in_changes_between_members_as_percent_of_their_mean_size": 14.8}, "RPBE-D3 against r²SCAN+rVV10": {"on_each_member's_sign": {"agree": 12, "disagree": 0}, "on_each_pair's_order": {"agree": 56, "disagree": 6, "too_close_to_tell": 4}, "mean_difference": 0.455, "mean_absolute_difference_as_percent_of_the_mean_size": 17.8, "mean_absolute_difference_in_changes_between_members_as_percent_of_their_mean_size": 41.1}, "HSE06-D3 against r²SCAN+rVV10": {"on_each_member's_sign": {"agree": 11, "disagree": 0}, "on_each_pair's_order": {"agree": 54, "disagree": 0, "too_close_to_tell": 1}, "mean_difference": -0.164, "mean_absolute_difference_as_percent_of_the_mean_size": 7.0, "mean_absolute_difference_in_changes_between_members_as_percent_of_their_mean_size": 15.9}, "ωB97M-V against r²SCAN+rVV10": {"on_each_member's_sign": {"agree": 11, "disagree": 0}, "on_each_pair's_order": {"agree": 54, "disagree": 0, "too_close_to_tell": 1}, "mean_difference": -0.156, "mean_absolute_difference_as_percent_of_the_mean_size": 5.6, "mean_absolute_difference_in_changes_between_members_as_percent_of_their_mean_size": 3.7}}}]}